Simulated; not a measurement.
{"property": "segregation of a dopant, solute or vacancy to a planar fault", "host": "TiN", "host_structure": "rock-salt", "fault": "coherent twin boundary through the cations on (1 1 1)", "guest": "Zr on a site of Ti", "series": ["Guests on sites of Ti at the coherent twin boundary through the cations on (1 1 1) in rock-salt TiN"], "definition": "A segregation energy is that of the cell with the guest at a site, less that with it at the reference, 7.4 Å from the fault's middle. A negative one means that the fault binds the guest. The crystal is mirrored across the boundary.", "method": "r²SCAN, with plane waves and PAW, in a fixed periodic cell of 252 sites, in which the faults lie 17 Å apart and the guest 9.0 Å from its images. The learned potential PET-MAD, which knows no charge, relaxed 12 starts, with the guest or its neighbours pushed off each site. r²SCAN relaxed every atom, from each ideal site, keeping each start's symmetry. The plane waves faded out smoothly about a cutoff of 510 eV, with Gaussian smearing of 0.2 eV, and energies are taken to zero width. It was relaxed on 3×3×1 k-points, and its energy is on 8×8×2. The DFT code's search for lower electronic states ran on each final structure, on the coarser mesh, and included magnetic ones. PBEsol and RPBE repeated the main sites as single points on r²SCAN's structures, at 480 and 480 eV. The structures were scaled by 0.993 for PBEsol and 1.010 for RPBE, which brings the pure host to that functional's own volume. There is no spin–orbit coupling, and no vibration or temperature. Neighbours are listed out to 2.58 Å, or to 1.22 times the nearest one's distance if that is more. The guest was also pushed 0.3 Å and relaxed again, at the twin's own site along the normal and both ways in the plane, and at the farthest site along the normal.", "known_errors": "These segregation energies haven't been checked against measurements. Wider or longer cells, or denser k-meshes, moved the energies of ten substitutional solutes in nonmagnetic elemental metals by 0.005 eV (5%) on average, and at most by 0.02. Larger cells weren't tried in compounds. A search with three times the starts and no symmetry changed one of 13 cases drawn at random, none of them an interstitial, by over 0.01 eV. That was Ni in TiN, by 0.06, which can leave its site in several directions. A metal's expansion is an estimate, corrected by the finer mesh's stress and a guessed stiffness, and can differ by 0.05 Å from its relaxed structure's.", "segregation_energy_on_the_site_nearest_the_fault's_middle_eV": {"r2SCAN": -0.38, "PBEsol": -0.326, "RPBE": -0.306}, "agreement": "The methods agree on the sign. They span 0.074, or 22% of their mean size.", "sites": [{"height_ang": 0.0, "segregation_energy_eV": {"r2SCAN": -0.38, "PBEsol": -0.326, "RPBE": -0.306}, "r2SCAN": {"without_the_guest": {"neighbours_ang": "6 N at 2.159", "bader_charge_e": 1.68}, "neighbours_ang": "6 N at 2.213", "move_off_the_site_ang": 0.0, "bader_charge_e": 1.91, "segregation_on_the_coarser_mesh_eV": -0.391}}, {"height_ang": -2.48, "segregation_energy_eV": {"r2SCAN": -0.074, "PBEsol": -0.068, "RPBE": -0.067}, "r2SCAN": {"without_the_guest": {"neighbours_ang": "3 N at 2.096, 3 N at 2.116", "bader_charge_e": 1.88}, "neighbours_ang": "3 N at 2.165, 3 N at 2.188", "move_off_the_site_ang": 0.02, "bader_charge_e": 2.13, "segregation_on_the_coarser_mesh_eV": -0.082}}, {"height_ang": -4.94, "segregation_energy_eV": {"r2SCAN": 0.007}, "r2SCAN": {"without_the_guest": {"neighbours_ang": "3 N at 2.113, 3 N at 2.126", "bader_charge_e": 1.82}, "neighbours_ang": "3 N at 2.179, 3 N at 2.187", "move_off_the_site_ang": 0.0, "bader_charge_e": 2.08, "segregation_on_the_coarser_mesh_eV": -0.005}}, {"height_ang": -7.37, "role": "the reference", "stands_at_eV": 0.0, "r2SCAN": {"without_the_guest": {"neighbours_ang": "3 N at 2.111, 3 N at 2.120", "bader_charge_e": 1.83}, "neighbours_ang": "6 N at 2.182", "move_off_the_site_ang": 0.0, "bader_charge_e": 2.08}}], "change_in_the_fault's_energy_for_each_percent_of_those_sites_mJ_per_m2": {"about": "It's an estimate for dilute guests spread at random, with no segregation. One part sums the energies on the 3 atomic planes of Ti nearest the fault, and is uncertain by about 0.4, from the reference alone. The other is from the fault's own stress, as each per cent changes the lattice by +0.101%, taken as alike along all axes.", "r2SCAN": -4.4, "its_parts": {"from_the_sites": -10.9, "from_the_lattice": 6.5}}, "relaxation_volume_at_the_reference_from_the_cell's_pressure_r2SCAN_ang3": 5.8, "clean_fault_r2SCAN": {"energy_mJ_per_m2": 437, "expansion_along_the_normal_ang": 0.09, "volume_for_each_site_ang3": 9.53}, "perfect_crystal_r2SCAN": {"space_group": "Fm-3m (225)", "unstrained_cell_to_which_the_indices_refer": {"a_ang": 4.232, "b_ang": 4.232, "c_ang": 4.232, "alpha": 90.0, "beta": 90.0, "gamma": 90.0}, "bulk_modulus_at_fixed_shape_and_sites_GPa": 296}, "structures_r2SCAN": {"about": "The atoms are those nearest the guest, in Å from it, with z along the fault's normal.", "cell_ang": [[8.978, 0.0, 0.0], [-4.489, 7.775, 0.0], [0.0, 0.0, 34.388]], "at_a_height_of_0.0_ang": ["Zr 0.000 0.000 0.000", "N -1.532 -0.884 -1.330", "N -1.532 -0.884 1.330", "N 0.000 1.769 -1.330", "N 0.000 1.769 1.330", "N 1.532 -0.884 -1.330", "N 1.532 -0.884 1.330", "Ti 1.512 2.614 0.000", "Ti -1.508 -2.616 0.000", "Ti 3.020 0.002 0.000", "Ti 1.508 -2.616 0.000", "Ti -3.020 0.002 0.000", "Ti -1.512 2.614 0.000", "Ti 1.510 0.872 -2.519", "Ti 1.510 0.872 2.519", "Ti 0.000 -1.744 -2.519", "Ti 0.000 -1.744 2.519", "Ti -1.510 0.872 -2.519", "Ti -1.510 0.872 2.519", "N 2.996 1.730 -1.302", "N 2.996 1.730 1.302", "N 0.000 -3.460 -1.302", "N 0.000 -3.460 1.302", "N -2.996 1.730 -1.302", "N -2.996 1.730 1.302", "N 0.000 0.000 -3.723", "N 0.000 0.000 3.723"], "at_the_reference": ["Zr 0.000 0.000 0.000", "N 1.541 0.890 1.262", "N 0.000 -1.779 1.262", "N -1.541 0.890 1.262", "N -1.541 -0.889 -1.264", "N 0.000 1.779 -1.264", "N 1.541 -0.889 -1.264", "Ti -1.513 -0.874 2.474", "Ti 0.000 1.747 2.474", "Ti 1.513 -0.874 2.474", "Ti 1.515 2.623 0.003", "Ti -1.514 -2.623 0.003", "Ti 3.029 0.000 0.003", "Ti 1.514 -2.623 0.003", "Ti -3.029 0.000 0.003", "Ti -1.515 2.623 0.003", "Ti 1.514 0.874 -2.488", "Ti 0.000 -1.748 -2.488", "Ti -1.514 0.874 -2.488", "N 2.994 1.728 -1.227", "N 0.000 -3.457 -1.227", "N 2.994 -1.728 1.225", "N -2.994 1.728 -1.227", "N 0.000 3.457 1.225", "N -2.994 -1.728 1.225", "N 0.000 0.000 -3.678", "N 0.000 0.000 3.687"]}, "run_times": ["r²SCAN relaxation of the perfect crystal, in the DFT code (2 atoms): 21 s on 8 vCPUs (AMD EPYC).", "a search of a boundary's structures on the learned potential PET-MAD (28 atoms): 35 s on 16 vCPUs (Intel Xeon).", "r²SCAN relaxation of a fault, with single points of it and of the perfect crystal, in the DFT code (28 atoms): 541 s on 16 vCPUs (AMD EPYC).", "a search of a guest's sites and forms on the learned potential PET-MAD (252 atoms): 122 s on 16 vCPUs (AMD EPYC).", "r²SCAN runs of the wide cell without a guest, in the DFT code, 2 runs (252 atoms): 360 to 843 s each on 16 vCPUs (AMD EPYC, Intel Xeon).", "r²SCAN relaxation and single point of a guest at one site, in the DFT code, 8 runs (252 atoms): 1,333 to 5,140 s each on 32 vCPUs (AMD EPYC, Intel Xeon).", "PBEsol search for the perfect crystal's volume, in the DFT code (2 atoms): 8 s on 8 vCPUs (AMD EPYC).", "PBEsol single points on r²SCAN's structures, in the DFT code, 3 runs (252 atoms): 1,191 to 2,945 s each on 16 vCPUs (AMD EPYC 9755, Intel Xeon 6975P-C).", "RPBE search for the perfect crystal's volume, in the DFT code (2 atoms): 6 s on 8 vCPUs (AMD EPYC).", "RPBE single points on r²SCAN's structures, in the DFT code, 3 runs (252 atoms): 1,483 to 3,571 s each on 16 vCPUs (AMD EPYC 9755, Intel Xeon 6975P-C, Intel Xeon Platinum 8488C)."]}